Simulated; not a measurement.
{"material": "P-4m2 AlInAs₂(001) [zincblende (100)] on P6/mmm Li₃N(10-10)", "family": "junctions of semiconductors and insulators", "design": {"substrate": "Li3N", "film": "AlInAs2", "fit": 1}, "method": "One abrupt interface between two stoichiometric slabs in vacuum, at 0 K, with the film strained to the substrate. Indices are on the axes of each space group's standard setting. Each crystal was relaxed beforehand in r²SCAN+rVV10 in VASP. The learned potential PET-MAD ranked its faces and endings, and with D3 chose the arrangement, and but for magnetic metals and some other magnets set the film's thinning and inner displacements and each slab's far face, which DFT holds as they are. r²SCAN+rVV10 in our DFT code (PAW, 480 eV, dipole correction) relaxed up to 6 Å on each side of the interface, and the same atoms of each slab alone, for up to three pairs of endings. The values are those of the pair with the highest work of separation less the cost of its two cuts, which is the potential's less what the bare slabs gain in DFT. A further search with PET-MAD and D3 then tried AlInAs₂(001) with endings that keep alternate atoms of a plane, as on a chessboard. Its best pair of endings was relaxed in the same way, with its next if that was within 0.5 J/m², unless the potential put them over 1.5 J/m² behind the first search's best. They're ranked against single points of the first search's leading pair on that build, whose relaxed bare substrate they use where they share it. In that ranking the cuts' costs are from the bare slabs' DFT energies, with the potential's allowance for one face of a slab having relaxed more than the other. Any lead of under 0.4 J/m² then counts as a tie. Band edges are those of the unstrained bulk crystals in HSE06, plus any spin–orbit shift, lined up by the atoms' potentials in each slab's middle, and followed to the interface along any field there. The spin–orbit shifts of AlInAs₂ are from r²SCAN in VASP.", "check_against_measurements": {"summary": "The valence offsets were compared with published measurements on 103 pairs, whatever face was measured, and the conduction offsets on 40, many of them derived from measured gaps. They were 0.91 and 0.93 eV off (root mean square). Half of the valence offsets were within 0.38 eV, but 19 missed by over 1 eV, and the worst by 3.9 eV. Sorted afterwards, those with a face that is said to be made neutral by a partly filled plane, or with a warning of a field, did no better than predicting no change, and those with a gap of over 6 eV were about 1.2 eV off. The work and the dipole are unchecked. About a fifth of the library was added after this comparison: most of its magnets, ordered alloys and semimetals, every crystal of over 24 atoms, and those with Pr, Nd or a noble gas.", "properties": {"valence offset": {"bar": "missed, with a mean error in a change of 0.92 eV, against a bar of 0.35 and 1.76 for predicting no change", "least_change_taken_as_resolved": "0.95 eV"}, "conduction offset": {"bar": "missed, with a mean error in a change of 0.70 eV, against a bar of 0.35 and 1.42 for predicting no change", "least_change_taken_as_resolved": "0.95 eV"}}}, "warnings": ["Under this face, AlInAs₂'s ordered cell has planes with unlike shares of In and Al, where a random alloy's are alike. So its bare levels and the values belong to this ordering and ending, and needn't be the alloy's.", "AlInAs₂ is a small ordered cell, which stands for a crystal whose mixed atoms are usually disordered. Its gap and band edges may differ from a random one's by a few tenths of an eV.", "Nothing tests how far the two crystals would react in time, or whether this interface could be grown. Other faces, endings or oxygen contents can give very different values."], "caution": "Some of these results are doubtful; see the notes after them.", "substrate": {"formula": "Li3N", "space_group": "P6/mmm", "lattice_lengths_A": [3.611, 3.611, 3.853], "face": "(10-10)", "cells_in_the_ending": 1, "outer_planes_before_relaxing": "Li, LiN at 1.0 Å, Li at 2.1 Å", "on_the_relaxed_bare_face": "each element's outermost atom lies at a depth of 0.0 Å for Li and 1.1 Å for N", "hse06_gap_eV": 2.01, "r2scan_rvv10_gap_without_spin_orbit_coupling_eV": 1.45, "spin_orbit_coupling_included": false, "bare_ionisation_energy_eV": 3.3, "bare_electron_affinity_eV": 1.29}, "film": {"formula": "AlInAs2", "space_group": "P-4m2", "lattice_lengths_A": [4.14, 4.14, 5.898], "face": "(001)", "cells_in_the_ending": 2, "outer_planes_before_relaxing": "Al, As₂ at 1.3 Å, In₂ at 2.9 Å", "on_the_relaxed_bare_face": "each element's outermost atom lies at a depth of 0.0 Å for Al, 0.0 Å for As and 1.6 Å for In", "note": "The lattice lengths are the unstrained crystal's, and the bare levels the strained film's.", "hse06_gap_eV": 1.4, "r2scan_rvv10_gap_without_spin_orbit_coupling_eV": 1.22, "spin_orbit_coupling_included": true, "bare_ionisation_energy_eV": 5.18, "bare_electron_affinity_eV": 3.78}, "fit": "4 cells of AlInAs₂(001) on 5 of Li₃N(10-10), with [010] along [2-423], in 69.6 Å² and 224 atoms; the film is strained by +4.1% and −2.5% in the plane and −0.8% along its normal", "values": {"valence_offset_eV": 0.14, "conduction_offset_eV": -0.46, "work_of_separation_J_per_m2": 1.71, "shortest_distance_across_A": 1.8, "interface_dipole_eV": 2.02, "alignment": "between types I and II, as the two valence edges are nearly level"}, "standard_errors": {"work_of_separation_J_per_m2": 0.18, "valence_offset_eV": 0.25, "conduction_offset_eV": 0.25, "interface_dipole_eV": 0.13, "shortest_distance_across_A": 0.2}, "definitions": {"valence_offset_eV": "The film's valence edge less the substrate's.", "conduction_offset_eV": "The film's conduction edge less the substrate's.", "work_of_separation_J_per_m2": "The energy to part the interface into two relaxed slabs, with the film still strained.", "shortest_distance_across_A": "The shortest distance between an atom of the substrate and one of the film.", "interface_dipole_eV": "How far joining raises the film's levels against the substrate's, from where a common vacuum level puts them.", "standard_errors": "Rough allowances for tied endings, a field in a slab, charge in r²SCAN's bands or a semimetal's gap on the k-mesh. They aren't statistical, and leave out the method's own error."}, "search": ["the learned potential PET-MAD, with D3's dispersion, relaxed 32 placings in its first search and 30 more in its further one, and has a work of separation of 1.88 J/m² for the reported placing", "Li₃N ends, before relaxing and in one cell of its face, in Li, LiN at 1.0 Å, Li at 2.1 Å", "AlInAs₂(001) is made neutral by a partly filled outer plane, and ends, before relaxing and in 2 cells of its face, in Al, As₂ at 1.3 Å, In₂ at 2.9 Å", "AlInAs₂'s indices are on its ordered cell's axes, and its (001) is the (100) face of its parent zincblende"], "other_endings": ["in the same functional, on the earlier build, with AlInAs₂ ending in In, As₂ at 1.6 Å, Al₂ at 2.9 Å, which ranks 0.27 J/m² behind: valence offset +0.65 eV, conduction offset +0.04 eV, dipole +2.29 eV and work of separation 1.35 J/m², with a bare ionisation energy of 4.94 eV for AlInAs₂ and In–N nearest across (its joined cell's furthest atom, of Li, moved 2.70 Å; less sure, for a rearranged joined cell)", "in the potential alone with AlInAs₂ ending in As, In₂ at 1.6 Å, from a further search, which ranks 0.92 J/m² behind there; it didn't go on to DFT", "in the potential alone with AlInAs₂ ending in As, Al₂ at 1.3 Å, As₂ at 2.7 Å, from a further search, which ranks 1.45 J/m² behind there; it didn't go on to DFT"], "bonding": "shortest distance across 1.80 Å (Al–N, the film's atom first); contacts within 1.17 times their covalent radii and 0.7 Å of both atoms' shortest: Al–N 2.9 per nm² at 1.80–1.81 Å, Al–Li 1.4 per nm² at 2.43 Å, As–Li 10.1 per nm² at 2.44–2.82 Å", "structure": {"cell_A": [[-7.221, 3.853, 0.0], [-3.611, -7.706, 0.0], [0.0, 0.0, 60.48]], "symbols": "Li Li N Li Li Li N Li Li Li N Li Li Li N Li Li Li N Li Li Li N Li Li Li N Li Li Li N Li Li Li N Li Li Li N Li Li Li N Li Li Li N Li Li Li N Li Li Li N Li Li Li N Li Li Li N Li Li Li N Li Li Li N Li Li Li N Li Li Li N Li Li Li N Li Li Li N Li Li Li N Li Li Li N Li Li Li N Li Li Li N Li Li Li N Li Li Li N Li Li Li N Li Li Li N Li Li Li N Li Li Li N Li Li Li N Li Li Li N Li Li Li N Li Li Li N Li Li Li N Li Li Li N Li Li Li N Li Li Li N Li Al As As In In As As Al Al As As In In As As Al Al As As In In As As Al Al As As In In As As Al Al As As In In As As Al Al As As In In As As Al Al As As In In As As Al Al As As In In As As Al", "substrate_atoms": 160, "positions_from_the_learned_potential_A": [[-7.22, -1.93, 6.85], [-5.41, -3.85, 7.85], [-5.42, -1.93, 7.91], [-3.61, -1.93, 8.94], [-5.42, -1.92, 9.97], [-7.22, -3.85, 11.01], [-7.22, -1.93, 11.01], [-5.42, -1.93, 12.03], [-7.22, -1.93, 13.07], [-5.42, -3.85, 14.12], [-5.42, -1.93, 14.12], [-3.61, -1.93, 15.16], [-5.42, -1.93, 16.2], [-7.22, -3.85, 17.24], [-7.22, -1.93, 17.24], [-5.42, -1.93, 18.29], [-7.22, -1.93, 19.33], [-5.42, -3.85, 20.37], [-5.42, -1.93, 20.37], [-3.61, -1.93, 21.41], [-5.42, -1.93, 22.45], [-7.22, -3.85, 23.5], [-7.22, -1.93, 23.5], [-5.42, -1.93, 24.54], [-7.22, -1.93, 25.58], [-5.45, -3.85, 26.56], [-5.47, -1.93, 26.53], [-3.92, -2.01, 27.74], [-5.43, -1.81, 29.64], [-7.21, -3.79, 30.27], [-7.42, -1.81, 29.87], [-3.92, -2.18, 31.54], [-7.22, 1.92, 6.85], [-5.41, -0.0, 7.85], [-5.42, 1.92, 7.91], [-3.61, 1.92, 8.94], [-5.42, 1.93, 9.97], [-7.22, 0.0, 11.01], [-7.22, 1.93, 11.01], [-5.42, 1.93, 12.03], [-7.22, 1.93, 13.07], [-5.42, 0.0, 14.12], [-5.42, 1.93, 14.12], [-3.61, 1.93, 15.16], [-5.42, 1.93, 16.2], [-7.22, 0.0, 17.24], [-7.22, 1.93, 17.24], [-5.42, 1.93, 18.29], [-7.22, 1.93, 19.33], [-5.42, 0.0, 20.37], [-5.42, 1.93, 20.37], [-3.61, 1.93, 21.41], [-5.42, 1.93, 22.45], [-7.22, 0.0, 23.5], [-7.22, 1.93, 23.5], [-5.42, 1.93, 24.54], [-7.22, 1.93, 25.58], [-5.42, 0.0, 26.6], [-5.37, 1.94, 26.51], [-3.84, 2.02, 27.74], [-5.38, 1.89, 29.88], [-7.4, 0.09, 29.36], [-7.31, 1.93, 29.7], [-7.04, 2.19, 31.61], [-3.61, -1.93, 6.85], [-9.02, -0.0, 7.85], [-1.81, -1.93, 7.91], [-7.22, 1.92, 8.94], [-1.81, -1.92, 9.97], [-3.61, -3.85, 11.01], [-3.61, -1.93, 11.01], [-1.81, -1.93, 12.03], [-3.61, -1.93, 13.07], [-9.03, 0.0, 14.12], [-1.81, -1.93, 14.12], [-7.22, 1.93, 15.16], [-1.81, -1.93, 16.2], [-3.61, -3.85, 17.24], [-3.61, -1.93, 17.24], [-1.81, -1.93, 18.29], [-3.61, -1.93, 19.33], [-9.03, 0.0, 20.37], [-1.81, -1.93, 20.37], [-7.22, 1.93, 21.41], [-1.81, -1.93, 22.45], [-3.61, -3.85, 23.5], [-3.61, -1.93, 23.5], [-1.81, -1.93, 24.54], [-3.61, -1.93, 25.58], [-8.99, 0.0, 26.58], [-1.81, -1.92, 26.53], [-6.85, 2.05, 27.77], [-1.8, -1.91, 28.47], [-3.33, -3.86, 29.71], [-3.51, -1.88, 29.66], [-1.83, -1.93, 30.64], [-3.61, 1.92, 6.85], [-1.8, -0.0, 7.85], [-5.42, -5.78, 7.91], [-3.61, -5.78, 8.94], [-5.42, -5.78, 9.97], [-3.61, 0.0, 11.01], [-7.22, -5.78, 11.01], [-5.42, -5.78, 12.03], [-7.22, -5.78, 13.07], [-1.81, 0.0, 14.12], [-5.42, -5.78, 14.12], [-3.61, -5.78, 15.16], [-5.42, -5.78, 16.2], [-3.61, 0.0, 17.24], [-7.22, -5.78, 17.24], [-5.42, -5.78, 18.29], [-7.22, -5.78, 19.33], [-1.81, 0.0, 20.37], [-5.42, -5.78, 20.37], [-3.61, -5.78, 21.41], [-5.42, -5.78, 22.45], [-3.61, 0.0, 23.5], [-7.22, -5.78, 23.5], [-5.42, -5.78, 24.54], [-7.22, -5.78, 25.58], [-1.83, 0.0, 26.57], [-5.45, -5.76, 26.6], [-3.58, -5.76, 27.6], [-5.39, -5.68, 28.62], [-3.37, -0.03, 29.46], [-6.94, -5.8, 29.97], [-4.94, -5.46, 30.75], [-3.61, -5.78, 6.85], [-9.02, -3.85, 7.85], [-9.03, -1.93, 7.91], [-7.22, -1.93, 8.94], [-9.03, -1.92, 9.97], [-3.61, -7.7, 11.01], [-3.61, -5.78, 11.01], [-9.03, -1.93, 12.03], [-3.61, -5.78, 13.07], [-9.03, -3.85, 14.12], [-9.03, -1.93, 14.12], [-7.22, -1.93, 15.16], [-9.03, -1.93, 16.2], [-10.83, -3.85, 17.24], [-3.61, -5.78, 17.24], [-9.03, -1.93, 18.29], [-3.61, -5.78, 19.33], [-9.03, -3.85, 20.37], [-9.03, -1.93, 20.37], [-7.22, -1.93, 21.41], [-9.03, -1.93, 22.45], [-10.83, -3.85, 23.5], [-3.61, -5.78, 23.5], [-9.03, -1.93, 24.54], [-3.61, -5.78, 25.58], [-8.99, -3.84, 26.54], [-8.99, -1.93, 26.61], [-7.08, -2.0, 27.72], [-9.06, -2.02, 28.78], [-0.27, 0.01, 29.66], [-3.63, -5.78, 29.5], [-9.95, -2.3, 31.12], [-6.35, 2.96, 53.57], [-8.96, -2.66, 53.63], [-5.54, -4.9, 53.62], [-1.84, -1.86, 51.9], [-3.64, -5.72, 51.94], [-2.74, -3.8, 50.35], [-0.93, 0.07, 50.35], [-6.35, 2.96, 48.99], [-8.15, -0.9, 48.99], [-9.06, -2.82, 47.68], [-5.45, -4.75, 47.68], [-1.84, -1.86, 46.06], [-3.64, -5.71, 46.06], [-2.74, -3.79, 44.5], [-0.93, 0.07, 44.5], [-6.35, 2.96, 43.13], [-8.15, -0.9, 43.13], [-9.06, -2.82, 41.83], [-5.45, -4.75, 41.83], [-1.84, -1.86, 40.2], [-3.64, -5.71, 40.2], [-2.74, -3.79, 38.65], [-0.93, 0.07, 38.65], [-6.35, 2.96, 37.28], [-8.15, -0.9, 37.28], [-9.11, -2.8, 35.97], [-5.4, -4.77, 35.97], [-1.83, -1.86, 34.26], [-3.63, -5.69, 34.23], [-2.35, -3.95, 32.51], [-1.27, 0.24, 32.53], [-7.53, -1.24, 31.57], [-4.54, -2.82, 53.57], [-3.54, -0.74, 53.63], [-7.35, 0.88, 53.62], [-7.26, -3.79, 51.9], [-5.45, 0.06, 51.94], [-4.55, 1.98, 50.35], [-6.35, -1.85, 50.35], [-4.54, -2.82, 48.99], [-2.74, 1.03, 48.99], [-3.64, -0.9, 47.68], [-7.25, 1.03, 47.68], [-7.25, -3.79, 46.06], [-5.45, 0.07, 46.06], [-4.54, 1.99, 44.5], [-6.35, -1.86, 44.5], [-4.54, -2.82, 43.13], [-2.74, 1.03, 43.13], [-3.64, -0.9, 41.83], [-7.25, 1.03, 41.83], [-7.25, -3.79, 40.2], [-5.45, 0.07, 40.2], [-4.54, 1.99, 38.65], [-6.35, -1.86, 38.65], [-4.54, -2.82, 37.28], [-2.74, 1.03, 37.28], [-3.59, -0.92, 35.99], [-7.31, 1.05, 36.0], [-7.25, -3.78, 34.46], [-5.47, 0.05, 34.48], [-5.06, 2.22, 33.02], [-5.87, -2.09, 33.0], [-3.36, 1.33, 31.7]], "relaxed_positions_A": [[-7.22, -1.93, 6.85], [-5.41, -3.85, 7.85], [-5.42, -1.93, 7.91], [-3.61, -1.93, 8.94], [-5.42, -1.92, 9.97], [-7.22, -3.85, 11.01], [-7.22, -1.93, 11.01], [-5.42, -1.93, 12.03], [-7.22, -1.93, 13.07], [-5.42, -3.85, 14.12], [-5.42, -1.93, 14.12], [-3.61, -1.93, 15.16], [-5.42, -1.93, 16.2], [-7.22, -3.85, 17.24], [-7.22, -1.93, 17.24], [-5.42, -1.93, 18.29], [-7.22, -1.93, 19.33], [-5.42, -3.85, 20.37], [-5.42, -1.93, 20.37], [-3.61, -1.93, 21.41], [-5.42, -1.93, 22.45], [-7.22, -3.85, 23.5], [-7.22, -1.93, 23.5], [-5.42, -1.93, 24.54], [-7.22, -1.93, 25.58], [-5.44, -3.85, 26.6], [-5.46, -1.93, 26.6], [-3.81, -2.0, 27.71], [-5.42, -1.86, 29.4], [-7.2, -3.79, 30.27], [-7.39, -1.81, 29.89], [-4.02, -2.22, 31.51], [-7.22, 1.92, 6.85], [-5.41, -0.0, 7.85], [-5.42, 1.92, 7.91], [-3.61, 1.92, 8.94], [-5.42, 1.93, 9.97], [-7.22, 0.0, 11.01], [-7.22, 1.93, 11.01], [-5.42, 1.93, 12.03], [-7.22, 1.93, 13.07], [-5.42, 0.0, 14.12], [-5.42, 1.93, 14.12], [-3.61, 1.93, 15.16], [-5.42, 1.93, 16.2], [-7.22, 0.0, 17.24], [-7.22, 1.93, 17.24], [-5.42, 1.93, 18.29], [-7.22, 1.93, 19.33], [-5.42, 0.0, 20.37], [-5.42, 1.93, 20.37], [-3.61, 1.93, 21.41], [-5.42, 1.93, 22.45], [-7.22, 0.0, 23.5], [-7.22, 1.93, 23.5], [-5.42, 1.93, 24.54], [-7.22, 1.93, 25.58], [-5.41, 0.0, 26.63], [-5.37, 1.94, 26.57], [-3.76, 2.02, 27.7], [-5.36, 1.89, 29.67], [-7.36, 0.08, 29.37], [-7.3, 1.92, 29.71], [-6.94, 2.25, 31.59], [-3.61, -1.93, 6.85], [-9.02, -0.0, 7.85], [-1.81, -1.93, 7.91], [-7.22, 1.92, 8.94], [-1.81, -1.92, 9.97], [-3.61, -3.85, 11.01], [-3.61, -1.93, 11.01], [-1.81, -1.93, 12.03], [-3.61, -1.93, 13.07], [-9.03, 0.0, 14.12], [-1.81, -1.93, 14.12], [-7.22, 1.93, 15.16], [-1.81, -1.93, 16.2], [-3.61, -3.85, 17.24], [-3.61, -1.93, 17.24], [-1.81, -1.93, 18.29], [-3.61, -1.93, 19.33], [-9.03, 0.0, 20.37], [-1.81, -1.93, 20.37], [-7.22, 1.93, 21.41], [-1.81, -1.93, 22.45], [-3.61, -3.85, 23.5], [-3.61, -1.93, 23.5], [-1.81, -1.93, 24.54], [-3.61, -1.93, 25.58], [-8.99, 0.0, 26.59], [-1.81, -1.92, 26.57], [-6.92, 2.03, 27.75], [-1.78, -1.92, 28.52], [-3.32, -3.88, 29.74], [-3.5, -1.9, 29.68], [-1.82, -1.94, 30.7], [-3.61, 1.92, 6.85], [-1.8, -0.0, 7.85], [-5.42, -5.78, 7.91], [-3.61, -5.78, 8.94], [-5.42, -5.78, 9.97], [-3.61, 0.0, 11.01], [-7.22, -5.78, 11.01], [-5.42, -5.78, 12.03], [-7.22, -5.78, 13.07], [-1.81, 0.0, 14.12], [-5.42, -5.78, 14.12], [-3.61, -5.78, 15.16], [-5.42, -5.78, 16.2], [-3.61, 0.0, 17.24], [-7.22, -5.78, 17.24], [-5.42, -5.78, 18.29], [-7.22, -5.78, 19.33], [-1.81, 0.0, 20.37], [-5.42, -5.78, 20.37], [-3.61, -5.78, 21.41], [-5.42, -5.78, 22.45], [-3.61, 0.0, 23.5], [-7.22, -5.78, 23.5], [-5.42, -5.78, 24.54], [-7.22, -5.78, 25.58], [-1.83, 0.0, 26.59], [-5.45, -5.77, 26.63], [-3.56, -5.76, 27.62], [-5.38, -5.71, 28.64], [-3.36, -0.04, 29.49], [-6.95, -5.82, 30.02], [-4.98, -5.5, 30.78], [-3.61, -5.78, 6.85], [-9.02, -3.85, 7.85], [-9.03, -1.93, 7.91], [-7.22, -1.93, 8.94], [-9.03, -1.92, 9.97], [-3.61, -7.7, 11.01], [-3.61, -5.78, 11.01], [-9.03, -1.93, 12.03], [-3.61, -5.78, 13.07], [-9.03, -3.85, 14.12], [-9.03, -1.93, 14.12], [-7.22, -1.93, 15.16], [-9.03, -1.93, 16.2], [-10.83, -3.85, 17.24], [-3.61, -5.78, 17.24], [-9.03, -1.93, 18.29], [-3.61, -5.78, 19.33], [-9.03, -3.85, 20.37], [-9.03, -1.93, 20.37], [-7.22, -1.93, 21.41], [-9.03, -1.93, 22.45], [-10.83, -3.85, 23.5], [-3.61, -5.78, 23.5], [-9.03, -1.93, 24.54], [-3.61, -5.78, 25.58], [-9.0, -3.84, 26.58], [-8.99, -1.93, 26.64], [-7.14, -2.0, 27.7], [-9.06, -2.02, 28.83], [-0.25, 0.01, 29.65], [-3.63, -5.79, 29.55], [-9.98, -2.31, 31.2], [-6.35, 2.96, 53.67], [-8.97, -2.67, 53.73], [-5.55, -4.91, 53.72], [-1.85, -1.86, 52.01], [-3.65, -5.72, 52.05], [-2.75, -3.8, 50.45], [-0.94, 0.07, 50.45], [-6.36, 2.95, 49.09], [-8.16, -0.9, 49.09], [-9.07, -2.83, 47.78], [-5.46, -4.75, 47.78], [-1.84, -1.86, 46.16], [-3.65, -5.72, 46.16], [-2.75, -3.79, 44.61], [-0.94, 0.06, 44.61], [-6.36, 2.95, 43.24], [-8.16, -0.9, 43.24], [-9.07, -2.83, 41.93], [-5.46, -4.75, 41.93], [-1.84, -1.86, 40.31], [-3.65, -5.72, 40.31], [-2.75, -3.79, 38.75], [-0.94, 0.06, 38.75], [-6.36, 2.95, 37.38], [-8.16, -0.9, 37.38], [-9.13, -2.79, 36.06], [-5.39, -4.78, 36.06], [-1.84, -1.87, 34.32], [-3.65, -5.7, 34.29], [-2.36, -3.95, 32.59], [-1.29, 0.23, 32.63], [-7.5, -1.24, 31.59], [-4.55, -2.82, 53.67], [-3.55, -0.74, 53.73], [-7.36, 0.87, 53.72], [-7.26, -3.79, 52.01], [-5.45, 0.06, 52.05], [-4.55, 1.98, 50.45], [-6.36, -1.86, 50.45], [-4.55, -2.83, 49.09], [-2.75, 1.03, 49.09], [-3.65, -0.9, 47.78], [-7.26, 1.03, 47.78], [-7.26, -3.79, 46.16], [-5.45, 0.06, 46.16], [-4.55, 1.99, 44.61], [-6.36, -1.86, 44.61], [-4.55, -2.83, 43.24], [-2.75, 1.03, 43.24], [-3.65, -0.9, 41.93], [-7.26, 1.03, 41.93], [-7.26, -3.79, 40.31], [-5.45, 0.06, 40.31], [-4.55, 1.99, 38.75], [-6.36, -1.86, 38.75], [-4.55, -2.83, 37.38], [-2.75, 1.03, 37.38], [-3.58, -0.93, 36.08], [-7.33, 1.05, 36.1], [-7.26, -3.77, 34.56], [-5.47, 0.05, 34.59], [-5.06, 2.22, 33.14], [-5.88, -2.08, 33.1], [-3.42, 1.31, 31.74]], "largest_force_eV_per_A": 0.072}, "notes_on_the_results": {"warnings": ["AlInAs₂'s bare levels, and so the dipole, are those of its partly filled plane, and may be far from a real surface's. So may the line-up, where the crystals hardly bond.", "The joined cell has rearranged, moving an atom of Li in Li₃N by 1.8 Å, and another search could end elsewhere.", "Alone, the slab of AlInAs₂ has rearranged, moving an atom of Al by 1.2 Å. Its bare levels are that slab's, and the work is measured against it.", "Another arrangement ties with the reported one, so its values could have come first.", "The comparison with measurements was made on an earlier build than this pair's runs, and wasn't repeated on theirs."]}, "run_times": ["structure search with the learned potential PET-MAD and D3 (224 atoms): 451 s on 16 vCPUs (Intel Xeon).", "r²SCAN+rVV10 potentials and edges of a bulk crystal in our DFT code, 2 runs (4 atoms): 4 s each on 16 vCPUs (AMD EPYC).", "HSE06 band edges of a bulk crystal in our DFT code, 2 runs (4 atoms): 6 to 7 s each on 16 vCPUs (AMD EPYC).", "r²SCAN+rVV10 relaxation of a slab in our DFT code, 3 runs (64 to 224 atoms): 29 to 356 s each on 16 vCPUs (AMD EPYC).", "r²SCAN+rVV10 single point of a slab in our DFT code, 3 runs (64 to 224 atoms): 72 to 368 s each on 16 vCPUs (AMD EPYC).", "structure search with the learned potential PET-MAD and D3 (224 atoms): 770 s on 16 vCPUs (AMD EPYC).", "r²SCAN+rVV10 single point of a slab in our DFT code, 3 runs (160 to 224 atoms): 41 to 344 s each on 16 vCPUs (AMD EPYC, Intel Xeon).", "r²SCAN+rVV10 single point of a slab in our DFT code, 2 runs (64 atoms): 111 to 197 s each on 8 vCPUs (AMD EPYC, Intel Xeon).", "potentials and band edges of a bulk crystal in our DFT code, in r²SCAN+rVV10, 2 runs (4 atoms): 4 to 6 s each on 16 vCPUs (AMD EPYC, Intel Xeon).", "r²SCAN+rVV10 relaxation of a slab in our DFT code (224 atoms): 972 s on 16 vCPUs (Intel Xeon).", "r²SCAN+rVV10 relaxation of a slab in our DFT code (64 atoms): 72 s on 8 vCPUs (AMD EPYC).", "energies of bare slabs, with their faces cut and relaxed, in the learned potential PET-MAD with D3 (64 atoms): 37 s on 4 vCPUs (AMD EPYC).", "HSE06 band edges of Li₃N, at listed points and over the zone, in our DFT code (4 atoms): 9 s on 16 vCPUs (AMD EPYC).", "HSE06 band edges of AlInAs₂, at listed points and over the zone, in our DFT code (4 atoms): 10 s on 16 vCPUs (AMD EPYC)."]}